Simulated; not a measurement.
{"property": "nucleation of a metal on a surface: a small cluster, flat against heaped", "metal": "Zn", "atoms": 4, "substrate": "bare ZrN(100)", "series": ["Zn clusters on bare ZrN(100), by the number of atoms", "Clusters of 4 atoms on bare ZrN(100), by the metal", "Clusters of 4 Zn atoms, by the substrate"], "slab": "The slab was cut from the bulk crystal, with 4 atomic layers. The lowest 2 are held at the bulk's places. Its cell has 104 atoms. ", "method": "Plane-wave PAW DFT, with a dipole correction, a 3×3 k-mesh and 0.15 eV of Gaussian smearing, from which the energies are extrapolated to none. r²SCAN+rVV10 (cutoff 510 eV) chose the structures. RPBE (510 eV) and PBEsol (510 eV) relaxed those again wherever they give a value, with no wider search. All are on r²SCAN+rVV10's lattice. In the DFT code each final energy had a search for lower electronic states with collinear spins, which doesn't try every magnetic order. There is no spin–orbit, zero-point or thermal term, and no vibrations were calculated. The free atom is in each method's lowest state, which needn't be the real atom's.", "search": "The learned potentials PET-MAD-S v1.6.0 and PET-OMat-S v1.0.0 (with D3) and a third one relaxed 450 random, grown and altered starts, and any that split or came within 4.3 Å of its periodic image was dropped. r²SCAN+rVV10 at 450 eV on a 2×2 k-mesh shifted off Γ began to relax 16 of their low structures, and went on with 7, of which 3 had the full settings. A potential also chose some of the relaxations' steps, but every structure here ends on DFT's own forces (at most 0.06 eV/Å, or 0.08 in the other relaxed methods).", "definitions": "A cluster is heaped if an atom sits on top of others, or stands over 1.2 Å above one and clearly further from the slab, so an upright one counts. Any other is called flat, and can be tilted, puckered or even three-dimensional. Either may be a saddle. One under which a bond of the slab has parted counts apart, as reacted. Reactions, alloying and defects weren't searched for. But for their difference, the energies are of the lower of flat and heaped, and a positive binding is a gain.", "known_errors": "This method missed our own marks against measurements. In r²SCAN+rVV10, dimers' binding on metals had a median error of 47% (0.09 eV; always guessing the measured median gives 34%), too strong in 6 of 14, with the right sign in 10 of 11 changes over 0.1 eV. Lone atoms' binding, nearly all on metals, had a median error of 26% (0.53 eV; always guessing the measured median gives 15%), too strong in 21 of 26, with the right sign in 48 of 62 changes over 0.1 eV. Whether the flat cluster of six is the lower gave the observed wetting in 50 of 59 pairs, and wrongly said 'wets' in 9 and 'does not wet' in 0, while guessing that metals alone are wetted gets 50. No nitride, silica or passivated face was among these. A search of twice the effort from another seed, on 25 random pairs of this sort, ended over 0.1 eV lower for 8 of 129 structures and as much higher for 1 (by at most 1.2 eV, or 11% of that one's binding against free atoms). It found 6 forms that the first hadn't, and missed 3. With a denser mesh (and a metal one layer thicker) or a wider sheet, the binding per atom of 12 clusters of four against free atoms moved by at most 0.09 eV (2%). Heaped less flat moved by at most 0.11 eV (10% of its mean size), but for one case whose new search missed the lowest heap, by 2.0 eV.", "doubts": ["Some of these results are doubtful; see the notes after them."], "energies_eV": {"heaped less flat, for the whole cluster (positive if flat is lower)": {"r²SCAN+rVV10": 0.52, "RPBE": -0.07, "PBEsol": 0.32}, "binding per atom, against lone adatoms": {"r²SCAN+rVV10": 0.29, "RPBE": 0.21, "PBEsol": 0.33}, "binding of the last atom, against a lone adatom": {"r²SCAN+rVV10": 0.6, "RPBE": 0.34, "PBEsol": 0.62}, "energy per atom over the bulk metal": {"r²SCAN+rVV10": 0.46, "RPBE": 0.4, "PBEsol": 0.55}, "binding per atom, against free atoms": {"r²SCAN+rVV10": 1.22, "RPBE": 0.34, "PBEsol": 1.03}, "binding against two clusters, of 2 and 2 atoms": {"r²SCAN+rVV10": 0.6, "RPBE": 0.48, "PBEsol": 0.8}}, "agreement_on_the_sign": {"heaped less flat, for the whole cluster (positive if flat is lower)": "the methods disagree", "binding per atom, against lone adatoms": "all 3 methods agree"}, "structures_in_r²SCAN+rVV10": {"surface_cell_ang": [[11.67, 0.0], [0.0, 11.67]], "flat": {"shape": "planar", "raised_atoms": 0, "distances_between_neighbours_ang": [2.65, 2.66, 2.66, 2.67, 3.18], "each_atom's_nearest_in_the_slab_ang": ["N 2.28", "N 2.17", "N 2.30", "N 2.17"], "heights_over_the_clean_slab's_highest_atom_but_H_ang": [2.06, 1.98, 2.08, 1.98], "largest_move_of_a_slab_atom_but_H_ang": 0.19, "bader_charge_e": -0.83, "atoms'_Hirshfeld_moments_muB": [0.0, 0.0, 0.0, 0.0], "moment_of_the_cell_muB": 0.0, "work_function_eV": 3.76, "binding_within_the_cluster_lifted_off_and_frozen_eV": 0.34, "binding_of_that_frozen_cluster_to_the_slab_eV": 4.55, "distance_to_its_periodic_image_ang": 7.6, "atoms_from_its_middle_ang": ["Zn 0.33 -1.56 0.04", "Zn 2.08 0.44 -0.05", "Zn -0.33 1.55 0.06", "Zn -2.08 -0.43 -0.05"], "nearest_slab_atoms_ang": ["N 2.22 0.46 -2.21", "N -2.23 -0.43 -2.21", "N 0.45 -2.25 -2.13", "N -0.46 2.27 -2.13", "Zr 0.00 0.01 -2.22", "Zr -1.80 -2.69 -2.03", "Zr 1.80 2.71 -2.03", "Zr 2.70 -1.79 -2.03", "Zr -2.70 1.81 -2.03", "Zr 4.48 0.91 -2.05", "Zr -4.49 -0.89 -2.05"]}, "heaped": {"shape": "three-dimensional", "raised_atoms": 1, "distances_between_neighbours_ang": [2.41, 2.54, 2.55, 2.66, 2.66, 3.12], "each_atom's_nearest_in_the_slab_ang": ["Zr 2.90", "N 2.19", "Zr 4.35", "N 2.19"], "heights_over_the_clean_slab's_highest_atom_but_H_ang": [2.89, 2.02, 4.16, 2.02], "largest_move_of_a_slab_atom_but_H_ang": 0.16, "bader_charge_e": -0.83, "atoms'_Hirshfeld_moments_muB": [0.0, 0.0, 0.0, 0.0], "moment_of_the_cell_muB": 0.0, "work_function_eV": 3.59, "binding_within_the_cluster_lifted_off_and_frozen_eV": 1.24, "binding_of_that_frozen_cluster_to_the_slab_eV": 3.13, "distance_to_its_periodic_image_ang": 9.2, "atoms_from_its_middle_ang": ["Zn -0.79 -1.18 0.12", "Zn -1.08 1.20 -0.75", "Zn 0.35 0.52 1.39", "Zn 1.52 -0.54 -0.75"], "nearest_slab_atoms_ang": ["N 1.43 -0.75 -2.93", "N -1.24 1.03 -2.93", "Zr -0.80 -1.20 -2.78", "Zr 1.02 1.54 -2.79", "Zr -1.69 3.32 -2.82", "Zr 3.72 -0.28 -2.82", "Zr 1.91 -2.99 -2.84", "Zr -3.50 0.61 -2.84"]}}, "lone_adatom": {"binding_against_the_free_atom_eV": {"r²SCAN+rVV10": 0.93, "RPBE": 0.13, "PBEsol": 0.7}, "in_r²SCAN+rVV10": {"each_atom's_nearest_in_the_slab_ang": ["N 2.14"], "heights_over_the_clean_slab's_highest_atom_but_H_ang": [1.99], "largest_move_of_a_slab_atom_but_H_ang": 0.15, "bader_charge_e": -0.41, "atoms'_Hirshfeld_moments_muB": [0.0], "moment_of_the_cell_muB": 0.0, "work_function_eV": 3.02}}, "free_atom's_unpaired_electrons": {"r²SCAN+rVV10": 0.0, "RPBE": 0.0, "PBEsol": 0.0}, "bulk_metal_cohesive_energy_eV": {"r²SCAN+rVV10": 1.69, "RPBE": 0.74, "PBEsol": 1.58}, "clean_slab_in_r²SCAN+rVV10": {"work_function_eV": 2.29}, "other_runs": "Those of the lone adatom, the clean slab and the other references are in this pair's record of two atoms, and each smaller cluster's in its own.", "notes_on_the_results": {"doubts": ["The program questioned the state or energy of the heaped cluster in r²SCAN+rVV10 (density_in_vacuum) and the heaped cluster in RPBE (density_in_vacuum)."]}, "run_times": ["relaxations with a learned potential, and not DFT, 5 runs (108 atoms): 1 to 14 s each on one shared H100.", "search for a cluster's structures on the learned potential PET-MAD-S v1.6.0 (108 atoms): 617 s on 8 vCPUs (AMD EPYC).", "search for a cluster's structures on the learned potential PET-OMat-S v1.0.0 (108 atoms): 495 s on 8 vCPUs (AMD EPYC).", "r²SCAN+rVV10 points of a first look at a cluster, in the DFT code, 6 runs (108 atoms): 11 to 22 s each on one H100.", "r²SCAN+rVV10 points of a first look at a cluster (first steps chosen on PET-OMat-S v1.0.0, corrected to them), in the DFT code, 6 runs (108 atoms): 17 to 22 s each on one H100.", "r²SCAN+rVV10 points of a first look at a cluster (first steps chosen on PET-MAD-S v1.6.0, corrected to them), in the DFT code, 4 runs (108 atoms): 20 to 33 s each on one H100.", "r²SCAN+rVV10 points that relax a cluster (first steps chosen on PET-MAD-S v1.6.0, corrected to them), in the DFT code (108 atoms): 25 s on one H100.", "r²SCAN+rVV10 points that relax a cluster, in the DFT code (108 atoms): 9 s on one H100.", "r²SCAN+rVV10 points that relax a cluster (first steps chosen on PET-OMat-S v1.0.0, corrected to them), in the DFT code, 2 runs (108 atoms): 28 to 37 s each on one H100.", "r²SCAN+rVV10 points that relax a cluster, with the search for lower states (first steps chosen on PET-MAD-S v1.6.0, corrected to them), in the DFT code, 2 runs (108 atoms): 89 to 101 s each on one H100.", "r²SCAN+rVV10 points that relax a cluster, with the search for lower states (first steps chosen on PET-OMat-S v1.0.0, corrected to them), in the DFT code (108 atoms): 106 s on one H100.", "RPBE points that relax a cluster, with the search for lower states (first steps chosen on PET-MAD-S v1.6.0, corrected to them), in the DFT code, 2 runs (108 atoms): 46 to 49 s each on one H100.", "PBEsol points that relax a cluster, with the search for lower states (first steps chosen on PET-MAD-S v1.6.0, corrected to them), in the DFT code, 2 runs (108 atoms): 46 to 53 s each on one H100.", "r²SCAN+rVV10 single points of a cluster lifted off its slab, with the search for lower states, in the DFT code, 2 runs (4 atoms): 9 to 12 s each on one H100."]}